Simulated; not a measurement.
{"material": "P-3m1 HfS₂(0001) on Pnma SrTa₂O₆(101)", "family": "junctions of semiconductors and insulators", "design": {"substrate": "SrTa2O6", "film": "HfS2", "fit": 1}, "method": "One abrupt interface between two stoichiometric slabs in vacuum, at 0 K, with the film strained to the substrate. Indices are on the axes of each space group's standard setting. Each crystal was relaxed beforehand in r²SCAN+rVV10 in VASP. The learned potential PET-MAD ranked its faces and endings, and with D3 chose the arrangement, and but for magnetic metals and some other magnets set the film's thinning and inner displacements and each slab's far face, which DFT holds as they are. r²SCAN+rVV10 in our DFT code (PAW, 480 eV, dipole correction) relaxed up to 6 Å on each side of the interface, and the same atoms of each slab alone, for up to three pairs of endings. The values are those of the pair with the highest work of separation less the cost of its two cuts, which is the potential's less what the bare slabs gain in DFT. Band edges are those of the unstrained bulk crystals in HSE06, plus any spin–orbit shift from r²SCAN in VASP, lined up by the atoms' potentials in each slab's middle, and followed to the interface along any field there.", "check_against_measurements": {"summary": "The valence offsets were compared with published measurements on 103 pairs, whatever face was measured, and the conduction offsets on 40, many of them derived from measured gaps. They were 0.91 and 0.93 eV off (root mean square). Half of the valence offsets were within 0.38 eV, but 19 missed by over 1 eV, and the worst by 3.9 eV. Sorted afterwards, those with a face that is said to be made neutral by a partly filled plane, or with a warning of a field, did no better than predicting no change, and those with a gap of over 6 eV were about 1.2 eV off. The work and the dipole are unchecked. About a fifth of the library was added after this comparison: most of its magnets, ordered alloys and semimetals, every crystal of over 24 atoms, and those with Pr, Nd or a noble gas.", "properties": {"valence offset": {"bar": "missed, with a mean error in a change of 0.92 eV, against a bar of 0.35 and 1.76 for predicting no change", "least_change_taken_as_resolved": "0.95 eV"}, "conduction offset": {"bar": "missed, with a mean error in a change of 0.70 eV, against a bar of 0.35 and 1.42 for predicting no change", "least_change_taken_as_resolved": "0.95 eV"}}}, "warnings": ["Only those faces of SrTa₂O₆ that have small cells were tried, so it may have one of lower energy.", "Nothing tests how far the two crystals would react in time, or whether this interface could be grown. Other faces, endings or oxygen contents can give very different values."], "caution": "Some of these results are doubtful; see the notes after them.", "substrate": {"formula": "SrTa2O6", "space_group": "Pnma", "lattice_lengths_A": [11.004, 7.622, 5.608], "face": "(101)", "cells_in_the_ending": 1, "outer_planes_before_relaxing": "O, Sr at 0.4 Å, SrO at 0.7 Å, O₃ at 1.6 Å (the cut goes through a plane of SrO₂, and leaves it partly filled, with O)", "on_the_relaxed_bare_face": "each element's outermost atom lies at a depth of 0.0 Å for O, 0.6 Å for Sr and 1.6 Å for Ta", "hse06_gap_eV": 4.8, "r2scan_rvv10_gap_without_spin_orbit_coupling_eV": 3.81, "spin_orbit_coupling_included": true, "bare_ionisation_energy_eV": 6.91, "bare_electron_affinity_eV": 2.11}, "film": {"formula": "HfS2", "space_group": "P-3m1", "lattice_lengths_A": [3.63, 3.63, 5.885], "face": "(0001)", "cells_in_the_ending": 1, "outer_planes_before_relaxing": "S, Hf at 1.4 Å, S at 2.9 Å", "on_the_relaxed_bare_face": "each element's outermost atom lies at a depth of 0.0 Å for S and 1.4 Å for Hf", "note": "The lattice lengths are the unstrained crystal's, and the bare levels the strained film's.", "hse06_gap_eV": 1.85, "r2scan_rvv10_gap_without_spin_orbit_coupling_eV": 1.33, "spin_orbit_coupling_included": true, "bare_ionisation_energy_eV": 6.88, "bare_electron_affinity_eV": 5.04}, "fit": "8 cells of HfS₂(0001) on 1 of SrTa₂O₆(101), with [11-20] along [010], in 94.1 Å² and 240 atoms; the film is strained by +5.0% and −1.8% in the plane and −0.6% along its normal", "values": {"valence_offset_eV": 1.52, "conduction_offset_eV": -1.44, "work_of_separation_J_per_m2": 0.61, "shortest_distance_across_A": 1.94, "interface_dipole_eV": 1.49, "alignment": "straddling (type I), with the lower conduction edge in HfS₂ and the higher valence edge in HfS₂"}, "standard_errors": {"work_of_separation_J_per_m2": 0.13, "valence_offset_eV": 0.81, "conduction_offset_eV": 0.81, "interface_dipole_eV": 0.51, "shortest_distance_across_A": 0.5}, "definitions": {"valence_offset_eV": "The film's valence edge less the substrate's.", "conduction_offset_eV": "The film's conduction edge less the substrate's.", "work_of_separation_J_per_m2": "The energy to part the interface into two relaxed slabs, with the film still strained.", "shortest_distance_across_A": "The shortest distance between an atom of the substrate and one of the film.", "interface_dipole_eV": "How far joining raises the film's levels against the substrate's, from where a common vacuum level puts them.", "standard_errors": "Rough allowances for tied endings, a field in a slab, charge in r²SCAN's bands or a semimetal's gap on the k-mesh. They aren't statistical, and leave out the method's own error."}, "search": ["the learned potential PET-MAD, with D3's dispersion, relaxed 48 placings of 3 pairs of endings, and has a work of separation of 0.64 J/m² for this one", "SrTa₂O₆ ends, before relaxing and in one cell of its face, in O, Sr at 0.4 Å, SrO at 0.7 Å, O₃ at 1.6 Å (the cut goes through a plane of SrO₂, and leaves it partly filled, with O)", "HfS₂ ends, before relaxing and in one cell of its face, in S, Hf at 1.4 Å, S at 2.9 Å"], "other_endings": ["in the same DFT with SrTa₂O₆ ending in Sr, SrO₂ at 0.4 Å, O₃ at 1.2 Å, Ta₂O₅ at 1.6 Å (the cut goes through a plane of Sr₂, and leaves it partly filled, with Sr), which ranks 0.14 J/m² behind: valence offset −0.11 eV, conduction offset −3.06 eV, dipole +0.48 eV and work of separation 0.35 J/m², with a bare ionisation energy of 6.30 eV for SrTa₂O₆ and S–O nearest across (its joined cell's furthest atom, of O, moved 0.58 Å)", "in the same DFT with SrTa₂O₆ ending in Sr, SrO₂ at 0.4 Å, O₃ at 1.2 Å, Ta₂O₅ at 1.6 Å (the cut goes through a plane of Sr₂, and leaves it partly filled, with Sr), which ranks 0.18 J/m² behind: valence offset −0.36 eV, conduction offset −3.32 eV, dipole +0.36 eV and work of separation 0.33 J/m², with a bare ionisation energy of 6.16 eV for SrTa₂O₆ and S–O nearest across (its joined cell's furthest atom, of O, moved 0.64 Å)", "another pair of endings ties with the first, in this ranking or in the potential's alone, so its values could have come first"], "bonding": "shortest distance across 1.94 Å (Hf–O, the film's atom first); contacts within 1.17 times their covalent radii and 0.7 Å of both atoms' shortest: Hf–O 1.1 per nm² at 1.94 Å, S–Sr 6.4 per nm² at 3.00–3.45 Å", "structure": {"cell_A": [[7.622, 0.0, 0.0], [0.0, 12.351, 0.0], [0.0, 0.0, 56.0]], "symbols": "O Sr O Sr O O O O O Ta Ta O O O O Ta Ta O O Ta Ta O O O O Ta Ta O O O O O Sr O O Sr Sr O O Sr O O O O O Ta Ta O O O O Ta Ta O O Ta Ta O O O O Ta Ta O O O O O Sr O O Sr Sr O O Sr O O O O O Ta Ta O O O O Ta Ta O O Ta Ta O O O O Ta Ta O O O O O Sr O O Sr Sr O O Sr O O O O O Ta Ta O O O O Ta Ta O O Ta Ta O O O O Ta Ta O O O O O Sr O Sr O S Hf S S Hf S S Hf S S Hf S S Hf S S Hf S S Hf S S Hf S S Hf S S Hf S S Hf S S Hf S S Hf S S Hf S S Hf S S Hf S S Hf S S Hf S S Hf S S Hf S S Hf S S Hf S S Hf S S Hf S S Hf S S Hf S S Hf S S Hf S S Hf S S Hf S S Hf S S Hf S", "substrate_atoms": 144, "positions_from_the_learned_potential_A": [[3.96, 11.69, 6.65], [5.39, 1.34, 7.26], [4.06, 5.96, 7.11], [5.61, 7.78, 7.67], [5.86, 10.46, 7.95], [7.26, 2.99, 8.29], [4.08, 3.14, 8.27], [0.19, 8.73, 8.59], [3.66, 8.95, 8.43], [7.55, 10.71, 8.75], [3.78, 10.98, 8.3], [1.76, 5.0, 8.39], [4.15, 0.39, 9.06], [7.18, 0.31, 8.78], [1.81, 11.04, 8.48], [0.03, 4.66, 9.08], [3.73, 5.06, 8.62], [1.83, 1.86, 9.6], [5.94, 5.4, 8.83], [7.54, 1.77, 9.99], [3.67, 2.08, 10.04], [5.74, 8.15, 10.16], [3.57, 6.54, 9.94], [0.37, 6.35, 10.35], [5.7, 2.14, 10.43], [0.04, 8.16, 10.47], [3.77, 8.47, 10.34], [7.41, 10.44, 10.56], [4.04, 10.41, 10.46], [0.2, 3.75, 10.73], [3.59, 3.89, 10.68], [1.89, 8.7, 10.83], [1.98, 11.25, 11.62], [3.41, 1.09, 11.7], [0.33, 0.92, 11.65], [1.97, 5.23, 11.99], [5.68, 4.18, 12.07], [4.15, 8.41, 12.37], [7.25, 8.45, 12.39], [5.69, 10.58, 12.4], [5.72, 0.72, 13.17], [7.36, 5.67, 13.31], [4.08, 5.67, 13.31], [0.26, 11.37, 13.55], [3.55, 11.37, 13.55], [7.59, 1.11, 13.62], [3.84, 1.11, 13.62], [1.91, 7.34, 13.62], [4.19, 2.98, 13.78], [7.24, 2.98, 13.78], [1.91, 1.33, 13.95], [7.59, 7.48, 14.0], [3.84, 7.48, 14.0], [1.91, 4.35, 14.46], [5.72, 7.62, 14.57], [0.03, 4.49, 15.04], [3.78, 4.49, 15.04], [5.72, 10.64, 15.09], [3.43, 8.99, 15.26], [0.38, 8.99, 15.26], [5.72, 4.63, 15.42], [0.03, 10.86, 15.42], [3.78, 10.86, 15.42], [7.36, 0.6, 15.49], [4.08, 0.6, 15.49], [0.26, 6.3, 15.73], [3.55, 6.3, 15.73], [1.91, 11.25, 15.87], [1.91, 1.37, 16.63], [3.43, 3.52, 16.65], [0.38, 3.52, 16.65], [1.91, 7.74, 17.01], [5.72, 6.77, 17.02], [4.19, 10.99, 17.38], [7.24, 10.99, 17.38], [5.72, 0.79, 17.41], [5.72, 3.27, 18.16], [7.36, 8.21, 18.3], [4.08, 8.21, 18.3], [0.26, 1.56, 18.55], [3.55, 1.56, 18.55], [7.59, 3.66, 18.61], [3.84, 3.66, 18.61], [1.91, 9.89, 18.62], [4.19, 5.53, 18.78], [7.24, 5.53, 18.78], [1.91, 3.88, 18.94], [7.59, 10.02, 18.99], [3.84, 10.02, 18.99], [1.91, 6.9, 19.46], [5.72, 10.16, 19.57], [0.03, 7.04, 20.04], [3.78, 7.04, 20.04], [5.72, 0.83, 20.09], [3.43, 11.54, 20.26], [0.38, 11.54, 20.26], [5.72, 7.17, 20.41], [0.03, 1.06, 20.42], [3.78, 1.06, 20.42], [7.36, 3.15, 20.49], [4.08, 3.15, 20.49], [0.26, 8.85, 20.73], [3.55, 8.85, 20.73], [1.91, 1.44, 20.87], [1.87, 3.92, 21.64], [3.43, 6.05, 21.63], [0.34, 6.06, 21.64], [1.86, 10.36, 21.96], [5.78, 9.29, 22.02], [4.15, 1.25, 22.37], [7.27, 1.15, 22.36], [5.78, 3.28, 22.43], [5.7, 5.79, 23.19], [7.38, 10.72, 23.28], [4.02, 10.79, 23.24], [0.23, 4.08, 23.63], [3.56, 4.05, 23.49], [7.58, 6.12, 23.67], [3.84, 6.32, 23.56], [1.9, 0.08, 23.64], [4.16, 8.15, 23.64], [7.34, 8.04, 23.86], [1.92, 6.36, 23.87], [7.53, 0.13, 24.02], [3.78, 0.41, 24.05], [2.08, 9.16, 25.04], [5.67, 0.37, 24.43], [7.56, 9.46, 25.27], [3.84, 9.83, 24.85], [5.64, 3.47, 25.4], [3.39, 1.84, 25.26], [0.33, 1.77, 25.24], [5.59, 9.52, 25.48], [7.61, 3.62, 25.64], [3.74, 3.79, 25.3], [7.44, 5.66, 25.53], [3.98, 5.76, 25.44], [0.27, 11.34, 25.7], [3.52, 11.49, 25.68], [1.99, 4.02, 26.04], [1.81, 6.72, 26.51], [0.17, 8.49, 26.74], [1.81, 0.49, 26.82], [7.44, 3.54, 27.54], [7.49, 7.54, 49.35], [5.58, 6.55, 47.94], [5.58, 8.63, 46.53], [7.49, 7.66, 43.51], [5.59, 6.66, 42.1], [5.59, 8.75, 40.69], [7.49, 7.66, 37.67], [5.59, 6.66, 36.26], [5.59, 8.75, 34.85], [7.46, 7.79, 31.87], [5.6, 6.83, 30.38], [5.56, 8.97, 29.05], [5.59, 10.63, 49.35], [3.68, 9.63, 47.94], [3.68, 11.72, 46.53], [5.59, 10.74, 43.51], [3.68, 9.74, 42.1], [3.68, 11.83, 40.69], [5.59, 10.74, 37.67], [3.68, 9.74, 36.26], [3.68, 11.83, 34.85], [5.63, 10.93, 31.89], [3.7, 9.88, 30.58], [3.62, 11.93, 29.14], [3.68, 7.54, 49.35], [1.77, 6.55, 47.94], [1.77, 8.63, 46.53], [3.68, 7.66, 43.51], [1.78, 6.66, 42.1], [1.77, 8.75, 40.69], [3.68, 7.66, 37.67], [1.78, 6.66, 36.26], [1.77, 8.75, 34.85], [3.72, 7.73, 31.89], [1.77, 6.8, 30.53], [1.84, 8.93, 29.12], [1.78, 10.63, 49.35], [7.49, 9.63, 47.94], [7.49, 11.72, 46.53], [1.78, 10.74, 43.51], [7.49, 9.74, 42.1], [7.49, 11.83, 40.69], [1.78, 10.74, 37.67], [7.49, 9.74, 36.26], [7.49, 11.83, 34.85], [1.74, 10.87, 31.94], [7.49, 9.88, 30.46], [7.52, 11.99, 29.08], [7.49, 1.36, 49.35], [5.58, 0.37, 47.94], [5.58, 2.46, 46.53], [7.49, 1.48, 43.51], [5.59, 0.48, 42.1], [5.59, 2.57, 40.69], [7.49, 1.48, 37.67], [5.59, 0.48, 36.26], [5.59, 2.57, 34.85], [7.43, 1.86, 31.61], [5.57, 0.67, 30.48], [5.24, 2.53, 28.85], [5.59, 4.45, 49.35], [3.68, 3.46, 47.94], [3.68, 5.55, 46.53], [5.59, 4.57, 43.51], [3.68, 3.57, 42.1], [3.68, 5.66, 40.69], [5.59, 4.57, 37.67], [3.68, 3.57, 36.26], [3.68, 5.66, 34.85], [5.74, 4.64, 31.51], [3.68, 3.75, 30.46], [3.64, 5.85, 28.97], [3.68, 1.36, 49.35], [1.77, 0.37, 47.94], [1.77, 2.46, 46.53], [3.68, 1.48, 43.51], [1.78, 0.48, 42.1], [1.77, 2.57, 40.69], [3.68, 1.48, 37.67], [1.78, 0.48, 36.26], [1.77, 2.57, 34.85], [3.7, 1.67, 31.93], [1.76, 0.65, 30.66], [2.01, 2.53, 28.97], [1.78, 4.45, 49.35], [7.49, 3.46, 47.94], [7.49, 5.55, 46.53], [1.78, 4.57, 43.51], [7.49, 3.57, 42.1], [7.49, 5.66, 40.69], [1.78, 4.57, 37.67], [7.49, 3.57, 36.26], [7.49, 5.66, 34.85], [1.62, 4.61, 31.58], [7.42, 3.66, 29.53], [7.53, 6.1, 28.9]], "relaxed_positions_A": [[3.96, 11.69, 6.65], [5.39, 1.34, 7.26], [4.06, 5.96, 7.11], [5.61, 7.78, 7.67], [5.86, 10.46, 7.95], [7.26, 2.99, 8.29], [4.08, 3.14, 8.27], [0.19, 8.73, 8.59], [3.66, 8.95, 8.43], [7.55, 10.71, 8.75], [3.78, 10.98, 8.3], [1.76, 5.0, 8.39], [4.15, 0.39, 9.06], [7.18, 0.31, 8.78], [1.81, 11.04, 8.48], [0.03, 4.66, 9.08], [3.73, 5.06, 8.62], [1.83, 1.86, 9.6], [5.94, 5.4, 8.83], [7.54, 1.77, 9.99], [3.67, 2.08, 10.04], [5.74, 8.15, 10.16], [3.57, 6.54, 9.94], [0.37, 6.35, 10.35], [5.7, 2.14, 10.43], [0.04, 8.16, 10.47], [3.77, 8.47, 10.34], [7.41, 10.44, 10.56], [4.04, 10.41, 10.46], [0.2, 3.75, 10.73], [3.59, 3.89, 10.68], [1.89, 8.7, 10.83], [1.98, 11.25, 11.62], [3.41, 1.09, 11.7], [0.33, 0.92, 11.65], [1.97, 5.23, 11.99], [5.68, 4.18, 12.07], [4.15, 8.41, 12.37], [7.25, 8.45, 12.39], [5.69, 10.58, 12.4], [5.72, 0.72, 13.17], [7.36, 5.67, 13.31], [4.08, 5.67, 13.31], [0.26, 11.37, 13.55], [3.55, 11.37, 13.55], [7.59, 1.11, 13.62], [3.84, 1.11, 13.62], [1.91, 7.34, 13.62], [4.19, 2.98, 13.78], [7.24, 2.98, 13.78], [1.91, 1.33, 13.95], [7.59, 7.48, 14.0], [3.84, 7.48, 14.0], [1.91, 4.35, 14.46], [5.72, 7.62, 14.57], [0.03, 4.49, 15.04], [3.78, 4.49, 15.04], [5.72, 10.64, 15.09], [3.43, 8.99, 15.26], [0.38, 8.99, 15.26], [5.72, 4.63, 15.42], [0.03, 10.86, 15.42], [3.78, 10.86, 15.42], [7.36, 0.6, 15.49], [4.08, 0.6, 15.49], [0.26, 6.3, 15.73], [3.55, 6.3, 15.73], [1.91, 11.25, 15.87], [1.91, 1.37, 16.63], [3.43, 3.52, 16.65], [0.38, 3.52, 16.65], [1.91, 7.74, 17.01], [5.72, 6.77, 17.02], [4.19, 10.99, 17.38], [7.24, 10.99, 17.38], [5.72, 0.79, 17.41], [5.72, 3.27, 18.16], [7.36, 8.21, 18.3], [4.08, 8.21, 18.3], [0.26, 1.56, 18.55], [3.55, 1.56, 18.55], [7.59, 3.66, 18.61], [3.84, 3.66, 18.61], [1.91, 9.89, 18.62], [4.19, 5.53, 18.78], [7.24, 5.53, 18.78], [1.91, 3.88, 18.94], [7.59, 10.02, 18.99], [3.84, 10.02, 18.99], [1.91, 6.9, 19.46], [5.72, 10.16, 19.57], [0.03, 7.04, 20.04], [3.78, 7.04, 20.04], [5.72, 0.83, 20.09], [3.43, 11.54, 20.26], [0.38, 11.54, 20.26], [5.72, 7.17, 20.41], [0.03, 1.06, 20.42], [3.78, 1.06, 20.42], [7.36, 3.15, 20.49], [4.08, 3.15, 20.49], [0.26, 8.85, 20.73], [3.55, 8.85, 20.73], [1.91, 1.44, 20.87], [1.87, 3.9, 21.64], [3.43, 6.05, 21.64], [0.35, 6.06, 21.65], [1.86, 10.33, 21.97], [5.78, 9.32, 22.0], [4.16, 1.26, 22.38], [7.26, 1.16, 22.36], [5.78, 3.31, 22.4], [5.7, 5.81, 23.19], [7.38, 10.73, 23.28], [4.03, 10.81, 23.24], [0.23, 4.08, 23.63], [3.56, 4.07, 23.5], [7.58, 6.15, 23.66], [3.84, 6.33, 23.56], [1.9, 0.11, 23.65], [4.16, 8.16, 23.63], [7.32, 8.05, 23.86], [1.92, 6.4, 23.88], [7.54, 0.14, 24.01], [3.81, 0.42, 24.05], [2.05, 9.2, 24.99], [5.68, 0.4, 24.44], [7.55, 9.47, 25.28], [3.84, 9.84, 24.85], [5.66, 3.49, 25.38], [3.4, 1.86, 25.26], [0.34, 1.78, 25.24], [5.59, 9.53, 25.49], [7.62, 3.63, 25.6], [3.75, 3.8, 25.3], [7.44, 5.67, 25.52], [3.99, 5.77, 25.44], [0.26, 11.35, 25.7], [3.52, 11.5, 25.68], [1.97, 4.04, 26.03], [1.81, 6.7, 26.51], [0.19, 8.5, 26.73], [1.81, 0.49, 26.8], [7.44, 3.55, 27.54], [7.49, 7.54, 49.38], [5.58, 6.55, 47.98], [5.58, 8.64, 46.57], [7.49, 7.66, 43.55], [5.59, 6.66, 42.14], [5.59, 8.75, 40.73], [7.49, 7.66, 37.7], [5.59, 6.66, 36.29], [5.59, 8.75, 34.88], [7.46, 7.79, 31.91], [5.59, 6.81, 30.42], [5.55, 8.96, 29.1], [5.59, 10.63, 49.38], [3.68, 9.64, 47.98], [3.68, 11.73, 46.57], [5.59, 10.75, 43.55], [3.68, 9.75, 42.14], [3.68, 11.84, 40.73], [5.59, 10.75, 37.7], [3.68, 9.75, 36.29], [3.68, 11.84, 34.88], [5.63, 10.92, 31.94], [3.7, 9.89, 30.63], [3.62, 11.92, 29.17], [3.68, 7.54, 49.38], [1.77, 6.55, 47.98], [1.77, 8.64, 46.57], [3.68, 7.66, 43.55], [1.78, 6.66, 42.14], [1.77, 8.75, 40.73], [3.68, 7.66, 37.7], [1.78, 6.66, 36.29], [1.77, 8.75, 34.88], [3.72, 7.73, 31.94], [1.77, 6.79, 30.58], [1.85, 8.92, 29.16], [1.78, 10.63, 49.38], [7.49, 9.64, 47.98], [7.49, 11.73, 46.57], [1.78, 10.75, 43.55], [7.49, 9.75, 42.14], [7.49, 11.84, 40.73], [1.78, 10.75, 37.7], [7.49, 9.75, 36.29], [7.49, 11.84, 34.88], [1.74, 10.87, 31.99], [7.49, 9.88, 30.49], [7.52, 11.98, 29.1], [7.49, 1.37, 49.38], [5.58, 0.38, 47.98], [5.58, 2.47, 46.57], [7.49, 1.49, 43.55], [5.59, 0.49, 42.14], [5.59, 2.58, 40.73], [7.49, 1.49, 37.7], [5.59, 0.49, 36.29], [5.59, 2.58, 34.88], [7.43, 1.85, 31.65], [5.58, 0.66, 30.51], [5.23, 2.51, 28.89], [5.59, 4.46, 49.38], [3.68, 3.46, 47.98], [3.68, 5.55, 46.57], [5.59, 4.57, 43.55], [3.68, 3.57, 42.14], [3.68, 5.66, 40.73], [5.59, 4.57, 37.7], [3.68, 3.57, 36.29], [3.68, 5.66, 34.88], [5.74, 4.64, 31.57], [3.68, 3.74, 30.53], [3.64, 5.84, 29.02], [3.68, 1.37, 49.38], [1.77, 0.38, 47.98], [1.77, 2.47, 46.57], [3.68, 1.49, 43.55], [1.78, 0.49, 42.14], [1.77, 2.58, 40.73], [3.68, 1.49, 37.7], [1.78, 0.49, 36.29], [1.77, 2.58, 34.88], [3.7, 1.65, 31.98], [1.75, 0.66, 30.7], [2.02, 2.52, 29.01], [1.78, 4.46, 49.38], [7.49, 3.46, 47.98], [7.49, 5.55, 46.57], [1.78, 4.57, 43.55], [7.49, 3.57, 42.14], [7.49, 5.66, 40.73], [1.78, 4.57, 37.7], [7.49, 3.57, 36.29], [7.49, 5.66, 34.88], [1.65, 4.61, 31.65], [7.43, 3.66, 29.48], [7.53, 6.1, 28.93]], "largest_force_eV_per_A": 0.019}, "notes_on_the_results": {"warnings": ["SrTa₂O₆'s bare levels, and so the dipole, are those of its partly filled plane, and may be far from a real surface's. So may the line-up, where the crystals hardly bond."]}, "run_times": ["structure search with the learned potential PET-MAD and D3 (240 atoms): 555 s on 16 vCPUs (AMD EPYC).", "r²SCAN+rVV10 potentials and edges of a bulk crystal in our DFT code, 2 runs (3 to 36 atoms): 5 to 10 s each on 16 vCPUs (AMD EPYC).", "HSE06 band edges of a bulk crystal in our DFT code (36 atoms): 20 s on 60 vCPUs (AMD EPYC).", "HSE06 band edges of a bulk crystal in our DFT code (3 atoms): 8 s on 16 vCPUs (AMD EPYC).", "r²SCAN+rVV10 relaxation of a slab in our DFT code, 7 runs (96 to 240 atoms): 54 to 1,203 s each on 16 vCPUs (AMD EPYC, Intel Xeon).", "r²SCAN+rVV10 single point of a slab in our DFT code, 7 runs (96 to 240 atoms): 99 to 1,527 s each on 16 vCPUs (AMD EPYC, Intel Xeon)."]}